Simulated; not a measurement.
{"material": "Fm-3m CoSi₂(111) on Cmcm SnSe(111)", "family": "metals on semiconductors and insulators", "design": {"substrate": "SnSe Cmcm", "film": "CoSi2", "fit": 1}, "method": "One abrupt interface between two stoichiometric slabs in vacuum, at 0 K, with the film strained to the substrate. Indices are on the axes of each space group's standard setting. Each crystal was relaxed beforehand in r²SCAN+rVV10 in VASP. The learned potential PET-MAD ranked its faces and endings, and with D3 chose the arrangement, and but for magnetic metals and some other magnets set the film's thinning and inner displacements and each slab's far face, which DFT holds as they are. r²SCAN+rVV10 in our DFT code (PAW, 480 eV, dipole correction) relaxed up to 6 Å on each side of the interface, and the same atoms of each slab alone, for up to three pairs of endings. The values are those of the pair with the highest work of separation less the cost of its two cuts, which is the potential's less what the bare slabs gain in DFT. Band edges are those of the unstrained bulk crystals in HSE06, plus any spin–orbit shift from r²SCAN in VASP, lined up by the atoms' potentials in each slab's middle, and followed to the interface along any field there.", "check_against_measurements": {"summary": "The barriers were compared with published measurements on 249 pairs, whatever face was measured and with a pair's two barriers related by its measured gap, and were 0.45 eV off for electrons and 0.53 for holes (root mean square), with the largest misses on wide gaps. Their differences between two substrates under one metal beat predicting none, though for electrons only narrowly without the gaps of over 5 eV, but those between two metals on one substrate didn't: they were 0.44 eV off against 0.38, though 70% of those measured at 0.2 eV or more had the right sign. The works were compared with those of 62 pairs, mostly from liquid drops on ceramics or glass and then raised by 28% (the median by which the solid metals' calculated surface energies exceed their liquids' measured surface tensions), and were 0.76 J/m² too high on average, most of all on nitrides, SiC and diamond, and their differences were worse than predicting none (1.04 against 0.54 J/m²). The dipole is unchecked. Where two metals' barriers were calculated to differ by 0.65 eV or more, the measured difference was typically a third of that, so a ranking of metals is the calculation's, and may not hold in real contacts. The 25 electron barriers that were calculated at 0.6 eV or less, with 1.5 eV or more for holes, were 0.5 eV too low on average. About a fifth of the library was added after this comparison: most of its magnets, ordered alloys and semimetals, every crystal of over 24 atoms, and those with Pr, Nd or a noble gas. Eleven electron barriers with those metals, seven of them Cr's, were then 0.77 eV off, or 0.43 without Cr on BN, which was 2.2 eV too low. Three more were stopped unfinished.", "properties": {"electron barrier": {"bar": "missed, with an error in a change of substrate of 0.63 eV, against a bar of 0.40 and 1.31 for predicting no change", "least_change_taken_as_resolved": "0.65 eV"}, "hole barrier": {"bar": "missed, with an error in a change of substrate of 0.80 eV, against a bar of 0.40 and 1.71 for predicting no change", "least_change_taken_as_resolved": "0.8 eV"}}, "failed": {"a barrier's change between two metals on one substrate": "an error of 0.44 eV, against a bar of 0.40 and 0.38 for predicting no change", "work of separation": "an error in a change of 1.04 J/m², against a bar of 0.45 and 0.54 for predicting no change"}}, "known_limit": "Against measurements of liquid metals on crystals with a gap, this method's works of separation did worse than predicting no change. They are those of ideal, clean faces, and can be many times the measured ones, above all on diamond, SiC and nitrides. Our DFT code often warns that a k-mesh, which is shifted off Γ, lacks the crystal's symmetry. For 107 bulk crystals with that warning, the HSE06 gaps were within 0.1 eV of VASP's. Its effect on the slabs is untested.", "warnings": ["Nothing tests how far the two crystals would react in time, or whether this interface could be grown. Other faces, endings or oxygen contents can give very different values."], "caution": "Some of these results are doubtful; see the notes after them.", "substrate": {"formula": "SnSe", "space_group": "Cmcm", "lattice_lengths_A": [4.255, 11.738, 4.228], "face": "(111)", "cells_in_the_ending": 1, "outer_planes_before_relaxing": "SnSe, SnSe at 0.7 Å, SnSe at 2.9 Å", "on_the_relaxed_bare_face": "each element's outermost atom lies at a depth of 0.0 Å for Se and 0.1 Å for Sn", "hse06_gap_eV": 0.49, "r2scan_rvv10_gap_without_spin_orbit_coupling_eV": 0.32, "spin_orbit_coupling_included": true, "bare_ionisation_energy_eV": 4.61, "bare_electron_affinity_eV": 4.12}, "film": {"formula": "CoSi2", "space_group": "Fm-3m", "lattice_lengths_A": [5.308, 5.308, 5.308], "face": "(111)", "cells_in_the_ending": 1, "outer_planes_before_relaxing": "Si, Co at 0.8 Å, Si at 1.5 Å", "on_the_relaxed_bare_face": "each element's outermost atom lies at a depth of 0.0 Å for Si and 0.7 Å for Co", "note": "The lattice lengths are the unstrained crystal's, and the bare levels the strained film's.", "bare_work_function_eV": 5.25}, "fit": "12 cells of CoSi₂(111) on 4 of SnSe(111), with [10-1] along [11-2], in 145.3 Å² and 272 atoms; the film is strained by +1.8% and −2.5% in the plane and +0.6% along its normal", "values": {"electron_barrier_eV": 0.4, "hole_barrier_eV": 0.09, "work_of_separation_J_per_m2": 0.99, "shortest_distance_across_A": 2.34, "interface_dipole_eV": 0.73}, "standard_errors": {"electron_barrier_eV": 0.2, "hole_barrier_eV": 0.2, "interface_dipole_eV": 0.2}, "definitions": {"electron_barrier_eV": "The substrate's conduction edge less the Fermi level.", "hole_barrier_eV": "The Fermi level less the substrate's valence edge.", "work_of_separation_J_per_m2": "The energy to part the interface into two relaxed slabs, with the film still strained.", "shortest_distance_across_A": "The shortest distance between an atom of the substrate and one of the film.", "interface_dipole_eV": "How far joining raises the film's levels against the substrate's, from where a common vacuum level puts them.", "standard_errors": "Rough allowances for tied endings, a field in a slab, charge in r²SCAN's bands or a semimetal's gap on the k-mesh. They aren't statistical, and leave out the method's own error."}, "search": ["the learned potential PET-MAD, with D3's dispersion, relaxed 32 placings, and has a work of separation of 0.83 J/m² for this one", "SnSe ends, before relaxing and in one cell of its face, in SnSe, SnSe at 0.7 Å, SnSe at 2.9 Å", "CoSi₂ ends, before relaxing and in one cell of its face, in Si, Co at 0.8 Å, Si at 1.5 Å"], "other_endings": [], "bonding": "shortest distance across 2.34 Å (Si–Se, the film's atom first); contacts within 1.17 times their covalent radii and 0.7 Å of both atoms' shortest: Si–Se 3.4 per nm² at 2.34–2.43 Å, Co–Se 1.4 per nm² at 2.44–2.54 Å, Co–Sn 4.1 per nm² at 2.65–2.80 Å, Si–Sn 4.8 per nm² at 2.66–2.90 Å", "structure": {"cell_A": [[4.49, 6.057, 0.0], [-15.016, 12.115, 0.0], [0.0, 0.0, 48.0]], "symbols": "Sn Se Se Sn Sn Se Se Sn Sn Se Se Sn Sn Se Se Sn Sn Se Se Sn Sn Se Se Sn Sn Se Se Sn Sn Se Se Sn Sn Se Se Sn Sn Se Se Sn Sn Se Se Sn Sn Se Se Sn Sn Se Se Sn Sn Se Se Sn Sn Se Se Sn Sn Se Se Sn Sn Se Se Sn Sn Se Se Sn Sn Se Se Sn Sn Se Se Sn Sn Se Se Sn Sn Se Se Sn Sn Se Se Sn Sn Se Se Sn Sn Se Se Sn Sn Se Se Sn Sn Se Se Sn Sn Se Se Sn Sn Se Se Sn Sn Se Se Sn Sn Se Se Sn Sn Se Se Sn Si Co Si Si Co Si Si Co Si Si Co Si Si Co Si Si Co Si Si Co Si Si Co Si Si Co Si Si Co Si Si Co Si Si Co Si Si Co Si Si Co Si Si Co Si Si Co Si Si Co Si Si Co Si Si Co Si Si Co Si Si Co Si Si Co Si Si Co Si Si Co Si Si Co Si Si Co Si Si Co Si Si Co Si Si Co Si Si Co Si Si Co Si Si Co Si Si Co Si Si Co Si Si Co Si Si Co Si Si Co Si Si Co Si Si Co Si Si Co Si Si Co Si Si Co Si Si Co Si Si Co Si Si Co Si Si Co Si Si Co Si Si Co Si", "substrate_atoms": 128, "positions_from_the_learned_potential_A": [[-2.3, 6.63, 7.13], [-5.47, 6.88, 7.07], [-2.4, 9.32, 7.65], [-5.58, 9.46, 7.76], [-6.83, 12.14, 9.77], [-2.49, 6.29, 9.88], [-5.5, 8.69, 10.46], [-2.38, 9.01, 10.43], [-3.86, 11.37, 12.81], [-6.86, 11.61, 12.87], [-2.35, 7.93, 13.48], [-5.35, 8.17, 13.54], [-6.84, 10.63, 15.72], [-3.84, 10.86, 15.78], [-5.33, 7.19, 16.39], [-2.33, 7.43, 16.45], [-3.82, 9.88, 18.62], [-6.82, 10.12, 18.69], [-2.31, 6.45, 19.29], [-5.31, 6.69, 19.36], [-6.8, 9.14, 21.53], [-3.8, 9.38, 21.59], [-6.8, 11.76, 22.2], [-3.8, 12.0, 22.26], [-3.9, 8.49, 24.52], [-6.68, 8.69, 24.5], [-3.67, 11.15, 24.97], [-6.85, 11.3, 24.98], [-6.51, 7.91, 28.3], [-3.95, 8.36, 27.41], [-6.86, 10.78, 28.59], [-3.78, 11.04, 28.31], [-3.81, 12.68, 7.13], [-6.98, 12.94, 7.07], [-8.39, 9.32, 7.65], [-11.58, 9.46, 7.76], [-12.83, 12.14, 9.77], [-4.0, 12.34, 9.88], [-7.01, 14.75, 10.46], [-8.38, 9.01, 10.43], [-9.86, 11.37, 12.81], [-12.86, 11.61, 12.87], [-8.35, 7.93, 13.48], [-6.86, 14.23, 13.54], [-12.84, 10.63, 15.72], [-9.84, 10.86, 15.78], [-6.84, 13.25, 16.39], [-8.33, 7.43, 16.45], [-9.82, 9.88, 18.62], [-8.33, 16.18, 18.69], [-3.82, 12.51, 19.29], [-6.82, 12.74, 19.36], [-8.31, 15.2, 21.53], [-9.8, 9.38, 21.59], [-12.8, 11.76, 22.2], [-9.8, 12.0, 22.26], [-9.86, 8.4, 24.55], [-8.18, 14.72, 24.62], [-9.66, 11.11, 25.1], [-13.0, 11.33, 25.07], [-7.97, 13.79, 27.67], [-9.66, 8.01, 27.27], [-12.73, 10.42, 27.97], [-10.0, 10.59, 27.82], [-9.81, 12.68, 7.13], [-12.98, 12.94, 7.07], [-9.9, 15.38, 7.65], [1.93, 3.4, 7.76], [0.67, 6.08, 9.77], [-9.99, 12.34, 9.88], [-13.0, 14.75, 10.46], [-9.89, 15.07, 10.43], [3.65, 5.31, 12.81], [0.65, 5.55, 12.87], [-9.86, 13.99, 13.48], [-12.86, 14.23, 13.54], [0.67, 4.57, 15.72], [-11.35, 16.92, 15.78], [-12.84, 13.25, 16.39], [-9.84, 13.49, 16.45], [-11.33, 15.94, 18.62], [0.69, 4.06, 18.69], [-9.82, 12.51, 19.29], [-12.82, 12.74, 19.36], [0.71, 3.08, 21.53], [-11.31, 15.44, 21.59], [0.71, 5.71, 22.2], [3.71, 5.94, 22.26], [-11.43, 14.52, 24.28], [0.82, 2.55, 24.23], [-11.22, 17.08, 25.04], [0.57, 5.14, 25.04], [-0.08, 0.51, 28.14], [-10.98, 13.64, 27.97], [0.63, 3.33, 27.4], [-12.08, 15.99, 28.44], [3.7, 6.63, 7.13], [0.53, 6.88, 7.07], [-0.89, 3.26, 7.65], [-4.07, 3.4, 7.76], [-5.32, 6.08, 9.77], [3.51, 6.29, 9.88], [0.5, 8.69, 10.46], [-0.87, 2.95, 10.43], [-2.35, 5.31, 12.81], [-5.35, 5.55, 12.87], [-0.84, 1.88, 13.48], [0.65, 8.17, 13.54], [-5.33, 4.57, 15.72], [-2.33, 4.81, 15.78], [0.67, 7.19, 16.39], [-0.82, 1.37, 16.45], [-2.31, 3.83, 18.62], [-0.82, 10.12, 18.69], [3.69, 6.45, 19.29], [0.69, 6.69, 19.36], [-0.8, 9.14, 21.53], [-2.29, 3.32, 21.59], [-5.29, 5.71, 22.2], [-2.29, 5.94, 22.26], [-2.47, 2.32, 24.77], [-0.71, 8.68, 24.57], [-2.16, 5.0, 25.08], [-5.39, 5.26, 25.0], [-1.51, 7.49, 28.25], [1.96, 7.84, 27.63], [-5.21, 4.27, 28.67], [-1.68, 4.29, 28.37], [0.94, 4.79, 40.93], [-12.41, 15.53, 40.3], [0.64, 2.55, 39.51], [-12.4, 15.54, 38.0], [0.64, 2.55, 37.21], [0.92, 4.7, 36.43], [0.66, 2.56, 34.93], [0.92, 4.7, 34.16], [-12.42, 15.44, 33.36], [0.93, 4.67, 31.9], [-12.41, 15.48, 31.03], [0.64, 2.55, 30.4], [-0.44, 8.32, 40.93], [1.23, 6.94, 40.3], [-0.74, 6.08, 39.51], [1.23, 6.96, 38.0], [-0.74, 6.09, 37.21], [-0.46, 8.24, 36.43], [-0.74, 6.08, 34.93], [-0.47, 8.25, 34.15], [1.21, 6.87, 33.45], [-0.47, 8.26, 31.9], [1.2, 6.86, 31.22], [-0.7, 6.0, 30.58], [-1.3, 1.76, 40.93], [-14.66, 12.5, 40.3], [2.89, 5.58, 39.51], [-14.65, 12.51, 38.0], [2.89, 5.58, 37.21], [-1.32, 1.68, 36.43], [2.9, 5.57, 34.92], [-1.29, 1.67, 34.14], [-14.66, 12.41, 33.31], [-1.27, 1.69, 31.88], [-14.65, 12.49, 30.9], [2.85, 5.57, 30.57], [-2.68, 5.29, 40.93], [-1.02, 3.92, 40.3], [-2.98, 3.05, 39.51], [-1.01, 3.93, 38.0], [-2.98, 3.06, 37.21], [-2.7, 5.21, 36.43], [-2.97, 3.04, 34.92], [-2.71, 5.2, 34.13], [-1.04, 3.83, 33.38], [-2.7, 5.23, 31.88], [-1.05, 3.84, 31.04], [-2.98, 2.88, 30.53], [-4.06, 8.83, 40.93], [-2.4, 7.45, 40.3], [-4.36, 6.58, 39.51], [-2.39, 7.47, 38.0], [-4.36, 6.59, 37.21], [-4.08, 8.74, 36.43], [-4.37, 6.57, 34.92], [-4.09, 8.72, 34.14], [-2.42, 7.36, 33.36], [-4.08, 8.68, 31.9], [-2.39, 7.39, 30.99], [-4.35, 6.55, 30.46], [-5.44, 12.36, 40.93], [-3.78, 10.98, 40.3], [-5.74, 10.12, 39.51], [-3.77, 11.0, 38.0], [-5.74, 10.13, 37.21], [-5.46, 12.28, 36.43], [-5.75, 10.1, 34.92], [-5.5, 12.24, 34.12], [-3.82, 10.88, 33.37], [-5.52, 12.22, 31.84], [-3.82, 10.85, 31.04], [-5.73, 9.95, 30.51], [-6.31, 5.8, 40.93], [-4.64, 4.42, 40.3], [-2.12, 9.61, 39.51], [-4.64, 4.44, 38.0], [-2.12, 9.62, 37.21], [-6.33, 5.71, 36.43], [-2.13, 9.62, 34.93], [-6.34, 5.7, 34.13], [-4.66, 4.34, 33.35], [-6.33, 5.68, 31.87], [-4.62, 4.35, 31.0], [-2.15, 9.54, 30.46], [-7.69, 9.33, 40.93], [-6.03, 7.95, 40.3], [-7.99, 7.09, 39.51], [-6.02, 7.97, 38.0], [-7.99, 7.1, 37.21], [-7.71, 9.25, 36.43], [-8.01, 7.07, 34.91], [-7.72, 9.23, 34.11], [-6.06, 7.85, 33.36], [-7.73, 9.21, 31.85], [-6.05, 7.82, 31.02], [-8.06, 6.98, 30.56], [-9.07, 12.87, 40.93], [-7.41, 11.49, 40.3], [-9.37, 10.62, 39.51], [-7.4, 11.5, 38.0], [-9.37, 10.63, 37.21], [-9.09, 12.78, 36.43], [-9.37, 10.6, 34.92], [-9.08, 12.75, 34.12], [-7.45, 11.37, 33.31], [-9.09, 12.72, 31.82], [-7.46, 11.35, 30.92], [-9.5, 10.51, 30.49], [-10.45, 16.4, 40.93], [-8.79, 15.02, 40.3], [-10.75, 14.16, 39.51], [-8.78, 15.04, 38.0], [-10.75, 14.16, 37.21], [-10.47, 16.31, 36.43], [-10.75, 14.15, 34.91], [-10.46, 16.32, 34.11], [-8.83, 14.91, 33.39], [-10.46, 16.36, 31.83], [-8.88, 14.91, 31.14], [-10.8, 13.97, 30.36], [-11.31, 9.84, 40.93], [-9.65, 8.46, 40.3], [-7.12, 13.65, 39.51], [-9.64, 8.48, 38.0], [-7.12, 13.66, 37.21], [-11.33, 9.75, 36.43], [-7.13, 13.64, 34.93], [-11.36, 9.73, 34.15], [-9.7, 8.35, 33.38], [-11.4, 9.7, 31.87], [-9.71, 8.34, 31.11], [-7.21, 13.59, 30.43], [-12.69, 13.37, 40.93], [-11.03, 11.99, 40.3], [-12.99, 11.13, 39.51], [-11.02, 12.01, 38.0], [-12.99, 11.14, 37.21], [-12.71, 13.29, 36.43], [-13.0, 11.13, 34.93], [-12.73, 13.29, 34.12], [-11.07, 11.89, 33.43], [-12.73, 13.32, 31.83], [-11.1, 11.88, 31.22], [-13.0, 11.0, 30.37]], "relaxed_positions_A": [[-2.3, 6.63, 7.13], [-5.47, 6.88, 7.07], [-2.4, 9.32, 7.65], [-5.58, 9.46, 7.76], [-6.83, 12.14, 9.77], [-2.49, 6.29, 9.88], [-5.5, 8.69, 10.46], [-2.38, 9.01, 10.43], [-3.86, 11.37, 12.81], [-6.86, 11.61, 12.87], [-2.35, 7.93, 13.48], [-5.35, 8.17, 13.54], [-6.84, 10.63, 15.72], [-3.84, 10.86, 15.78], [-5.33, 7.19, 16.39], [-2.33, 7.43, 16.45], [-3.82, 9.88, 18.62], [-6.82, 10.12, 18.69], [-2.31, 6.45, 19.29], [-5.31, 6.69, 19.36], [-6.8, 9.14, 21.53], [-3.8, 9.38, 21.59], [-6.8, 11.76, 22.2], [-3.8, 12.0, 22.26], [-3.92, 8.51, 24.45], [-6.72, 8.7, 24.48], [-3.7, 11.15, 24.96], [-6.86, 11.32, 24.98], [-6.48, 7.85, 28.35], [-4.01, 8.5, 27.41], [-6.82, 10.78, 28.59], [-3.84, 11.1, 28.36], [-3.81, 12.68, 7.13], [-6.98, 12.94, 7.07], [-8.39, 9.32, 7.65], [-11.58, 9.46, 7.76], [-12.83, 12.14, 9.77], [-4.0, 12.34, 9.88], [-7.01, 14.75, 10.46], [-8.38, 9.01, 10.43], [-9.86, 11.37, 12.81], [-12.86, 11.61, 12.87], [-8.35, 7.93, 13.48], [-6.86, 14.23, 13.54], [-12.84, 10.63, 15.72], [-9.84, 10.86, 15.78], [-6.84, 13.25, 16.39], [-8.33, 7.43, 16.45], [-9.82, 9.88, 18.62], [-8.33, 16.18, 18.69], [-3.82, 12.51, 19.29], [-6.82, 12.74, 19.36], [-8.31, 15.2, 21.53], [-9.8, 9.38, 21.59], [-12.8, 11.76, 22.2], [-9.8, 12.0, 22.26], [-9.87, 8.41, 24.55], [-8.21, 14.72, 24.62], [-9.7, 11.11, 25.07], [-13.02, 11.32, 25.06], [-7.93, 13.82, 27.78], [-9.66, 8.06, 27.3], [-12.73, 10.47, 28.05], [-9.98, 10.64, 27.86], [-9.81, 12.68, 7.13], [-12.98, 12.94, 7.07], [-9.9, 15.38, 7.65], [1.93, 3.4, 7.76], [0.67, 6.08, 9.77], [-9.99, 12.34, 9.88], [-13.0, 14.75, 10.46], [-9.89, 15.07, 10.43], [3.65, 5.31, 12.81], [0.65, 5.55, 12.87], [-9.86, 13.99, 13.48], [-12.86, 14.23, 13.54], [0.67, 4.57, 15.72], [-11.35, 16.92, 15.78], [-12.84, 13.25, 16.39], [-9.84, 13.49, 16.45], [-11.33, 15.94, 18.62], [0.69, 4.06, 18.69], [-9.82, 12.51, 19.29], [-12.82, 12.74, 19.36], [0.71, 3.08, 21.53], [-11.31, 15.44, 21.59], [0.71, 5.71, 22.2], [3.71, 5.94, 22.26], [-11.43, 14.51, 24.27], [0.8, 2.54, 24.23], [-11.28, 17.07, 25.03], [0.61, 5.13, 25.06], [-0.11, 0.51, 28.21], [-10.92, 13.68, 27.99], [0.6, 3.36, 27.43], [-12.13, 15.98, 28.49], [3.7, 6.63, 7.13], [0.53, 6.88, 7.07], [-0.89, 3.26, 7.65], [-4.07, 3.4, 7.76], [-5.32, 6.08, 9.77], [3.51, 6.29, 9.88], [0.5, 8.69, 10.46], [-0.87, 2.95, 10.43], [-2.35, 5.31, 12.81], [-5.35, 5.55, 12.87], [-0.84, 1.88, 13.48], [0.65, 8.17, 13.54], [-5.33, 4.57, 15.72], [-2.33, 4.81, 15.78], [0.67, 7.19, 16.39], [-0.82, 1.37, 16.45], [-2.31, 3.83, 18.62], [-0.82, 10.12, 18.69], [3.69, 6.45, 19.29], [0.69, 6.69, 19.36], [-0.8, 9.14, 21.53], [-2.29, 3.32, 21.59], [-5.29, 5.71, 22.2], [-2.29, 5.94, 22.26], [-2.48, 2.46, 24.37], [-0.74, 8.7, 24.5], [-2.19, 5.02, 25.12], [-5.4, 5.27, 25.0], [-1.65, 7.66, 28.4], [1.83, 7.97, 27.98], [-4.66, 4.95, 28.65], [-1.68, 4.46, 28.35], [0.97, 4.72, 40.96], [-12.38, 15.46, 40.33], [0.67, 2.48, 39.55], [-12.38, 15.48, 38.03], [0.67, 2.49, 37.25], [0.95, 4.64, 36.47], [0.65, 2.49, 34.96], [0.89, 4.63, 34.17], [-12.45, 15.38, 33.38], [0.81, 4.53, 31.9], [-12.5, 15.39, 31.06], [0.52, 2.5, 30.4], [-0.41, 8.26, 40.96], [1.25, 6.88, 40.33], [-0.71, 6.02, 39.55], [1.26, 6.9, 38.03], [-0.71, 6.02, 37.25], [-0.43, 8.17, 36.47], [-0.74, 6.04, 34.96], [-0.45, 8.21, 34.19], [1.2, 6.81, 33.49], [-0.43, 8.19, 31.92], [1.14, 6.67, 31.26], [-0.78, 5.94, 30.57], [-1.27, 1.7, 40.96], [-14.63, 12.43, 40.33], [2.91, 5.51, 39.55], [-14.62, 12.45, 38.03], [2.92, 5.52, 37.25], [-1.29, 1.61, 36.47], [2.88, 5.51, 34.94], [-1.31, 1.63, 34.18], [-14.69, 12.36, 33.34], [-1.39, 1.63, 31.91], [-14.71, 12.44, 30.96], [2.82, 5.48, 30.6], [-2.65, 5.23, 40.96], [-0.99, 3.85, 40.33], [-2.96, 2.99, 39.55], [-0.99, 3.87, 38.03], [-2.95, 2.99, 37.25], [-2.67, 5.14, 36.47], [-2.98, 3.02, 34.96], [-2.71, 5.19, 34.19], [-1.09, 3.77, 33.4], [-2.72, 5.29, 31.97], [-1.28, 3.78, 31.03], [-3.02, 2.54, 30.26], [-4.03, 8.76, 40.96], [-2.37, 7.38, 40.33], [-4.34, 6.52, 39.55], [-2.37, 7.4, 38.03], [-4.33, 6.53, 37.25], [-4.05, 8.68, 36.47], [-4.36, 6.56, 34.96], [-4.08, 8.71, 34.18], [-2.41, 7.35, 33.42], [-4.04, 8.7, 31.92], [-2.42, 7.37, 31.08], [-4.34, 6.51, 30.37], [-5.41, 12.3, 40.96], [-3.75, 10.92, 40.33], [-5.72, 10.05, 39.55], [-3.75, 10.93, 38.03], [-5.71, 10.06, 37.25], [-5.43, 12.21, 36.47], [-5.75, 10.07, 34.95], [-5.46, 12.21, 34.15], [-3.78, 10.86, 33.38], [-5.48, 12.18, 31.87], [-3.73, 10.85, 31.04], [-5.69, 9.94, 30.51], [-6.28, 5.73, 40.96], [-4.62, 4.36, 40.33], [-2.09, 9.55, 39.55], [-4.61, 4.37, 38.03], [-2.09, 9.56, 37.25], [-6.3, 5.65, 36.47], [-2.11, 9.58, 34.96], [-6.29, 5.64, 34.14], [-4.63, 4.27, 33.36], [-6.22, 5.63, 31.86], [-4.45, 4.2, 30.97], [-2.06, 9.5, 30.46], [-7.66, 9.27, 40.96], [-6.0, 7.89, 40.33], [-7.96, 7.02, 39.55], [-5.99, 7.91, 38.03], [-7.96, 7.03, 37.25], [-7.68, 9.18, 36.47], [-7.97, 7.02, 34.93], [-7.7, 9.19, 34.16], [-6.03, 7.81, 33.38], [-7.7, 9.19, 31.89], [-6.02, 7.81, 31.05], [-8.03, 6.99, 30.62], [-9.04, 12.8, 40.96], [-7.38, 11.42, 40.33], [-9.34, 10.56, 39.55], [-7.37, 11.44, 38.03], [-9.34, 10.57, 37.25], [-9.06, 12.72, 36.47], [-9.37, 10.56, 34.94], [-9.08, 12.71, 34.15], [-7.43, 11.35, 33.36], [-9.1, 12.69, 31.85], [-7.42, 11.32, 31.0], [-9.48, 10.49, 30.55], [-10.42, 16.33, 40.96], [-8.76, 14.96, 40.33], [-10.72, 14.09, 39.55], [-8.75, 14.97, 38.03], [-10.72, 14.1, 37.25], [-10.44, 16.25, 36.47], [-10.76, 14.1, 34.94], [-10.49, 16.27, 34.13], [-8.82, 14.88, 33.42], [-10.51, 16.29, 31.84], [-8.89, 14.88, 31.14], [-10.84, 13.95, 30.39], [-11.28, 9.77, 40.96], [-9.62, 8.39, 40.33], [-7.1, 13.59, 39.55], [-9.62, 8.41, 38.03], [-7.09, 13.59, 37.25], [-11.3, 9.69, 36.47], [-7.12, 13.58, 34.95], [-11.35, 9.68, 34.18], [-9.67, 8.33, 33.42], [-11.4, 9.68, 31.9], [-9.7, 8.31, 31.14], [-7.2, 13.56, 30.48], [-12.66, 13.31, 40.96], [-11.0, 11.93, 40.33], [-12.97, 11.06, 39.55], [-11.0, 11.94, 38.03], [-12.96, 11.07, 37.25], [-12.68, 13.22, 36.47], [-13.01, 11.07, 34.95], [-12.74, 13.23, 34.16], [-11.06, 11.85, 33.47], [-12.76, 13.26, 31.85], [-11.11, 11.85, 31.24], [-13.03, 10.99, 30.41]], "largest_force_eV_per_A": 0.077}, "notes_on_the_results": {"warnings": ["The Fermi level has reached r²SCAN's own valence band, whose carriers hold it back, so the barriers are less sure. The edges are read just behind the relaxed atoms.", "The joined cell has rearranged, moving an atom of Sn in SnSe by 1.6 Å, and another search could end elsewhere.", "The crystals have begun to react or mix, and the values include that. These atoms have lost at least half of their shortest bonds to their own crystal, and are bonded to the other: 1 Sn of SnSe (from Se to Co), 1 Sn of SnSe (from Se to Si) and 1 Se of SnSe (from Sn to Si)."]}, "run_times": ["structure search with the learned potential PET-MAD and D3 (272 atoms): 495 s on 16 vCPUs (Intel Xeon).", "r²SCAN+rVV10 potentials and edges of a bulk crystal in our DFT code (4 atoms): 6 s on 16 vCPUs (AMD EPYC).", "HSE06 band edges of a bulk crystal in our DFT code (4 atoms): 9 s on 16 vCPUs (AMD EPYC).", "r²SCAN+rVV10 relaxation of a slab in our DFT code, 3 runs (128 to 272 atoms): 355 to 3,606 s each on 16 vCPUs (Intel Xeon).", "r²SCAN+rVV10 single point of a slab in our DFT code (272 atoms): 367 s on 60 vCPUs (AMD EPYC).", "r²SCAN+rVV10 single point of a slab in our DFT code, 2 runs (128 to 144 atoms): 117 to 655 s each on 16 vCPUs (Intel Xeon)."]}